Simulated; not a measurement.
{"material": "P6₃/mmc VP(10-10) on P6₃22 CaTa₄O₁₁(10-12)", "family": "metals on semiconductors and insulators", "design": {"substrate": "CaTa4O11", "film": "VP", "fit": 1}, "method": "One abrupt interface between two stoichiometric slabs in vacuum, at 0 K, with the film strained to the substrate. Indices are on the axes of each space group's standard setting. Each crystal was relaxed beforehand in r²SCAN+rVV10 in VASP. The learned potential PET-MAD ranked its faces and endings, and with D3 chose the arrangement, and but for magnetic metals and some other magnets set the film's thinning and inner displacements and each slab's far face, which DFT holds as they are. r²SCAN+rVV10 in our DFT code (PAW, 480 eV, dipole correction) relaxed up to 6 Å on each side of the interface, and the same atoms of each slab alone, for up to three pairs of endings. The values are those of the pair with the highest work of separation less the cost of its two cuts, which is the potential's less what the bare slabs gain in DFT. Band edges are those of the unstrained bulk crystals in HSE06, plus any spin–orbit shift from r²SCAN in VASP, lined up by the atoms' potentials in each slab's middle, and followed to the interface along any field there.", "check_against_measurements": {"summary": "The barriers were compared with published measurements on 249 pairs, whatever face was measured and with a pair's two barriers related by its measured gap, and were 0.45 eV off for electrons and 0.53 for holes (root mean square), with the largest misses on wide gaps. Their differences between two substrates under one metal beat predicting none, though for electrons only narrowly without the gaps of over 5 eV, but those between two metals on one substrate didn't: they were 0.44 eV off against 0.38, though 70% of those measured at 0.2 eV or more had the right sign. The works were compared with those of 62 pairs, mostly from liquid drops on ceramics or glass and then raised by 28% (the median by which the solid metals' calculated surface energies exceed their liquids' measured surface tensions), and were 0.76 J/m² too high on average, most of all on nitrides, SiC and diamond, and their differences were worse than predicting none (1.04 against 0.54 J/m²). The dipole is unchecked. Where two metals' barriers were calculated to differ by 0.65 eV or more, the measured difference was typically a third of that, so a ranking of metals is the calculation's, and may not hold in real contacts. The 25 electron barriers that were calculated at 0.6 eV or less, with 1.5 eV or more for holes, were 0.5 eV too low on average. About a fifth of the library was added after this comparison: most of its magnets, ordered alloys and semimetals, every crystal of over 24 atoms, and those with Pr, Nd or a noble gas. Eleven electron barriers with those metals, seven of them Cr's, were then 0.77 eV off, or 0.43 without Cr on BN, which was 2.2 eV too low. Three more were stopped unfinished.", "properties": {"electron barrier": {"bar": "missed, with an error in a change of substrate of 0.63 eV, against a bar of 0.40 and 1.31 for predicting no change", "least_change_taken_as_resolved": "0.65 eV"}, "hole barrier": {"bar": "missed, with an error in a change of substrate of 0.80 eV, against a bar of 0.40 and 1.71 for predicting no change", "least_change_taken_as_resolved": "0.8 eV"}}, "failed": {"a barrier's change between two metals on one substrate": "an error of 0.44 eV, against a bar of 0.40 and 0.38 for predicting no change", "work of separation": "an error in a change of 1.04 J/m², against a bar of 0.45 and 0.54 for predicting no change"}}, "known_limit": "Against measurements of liquid metals on crystals with a gap, this method's works of separation did worse than predicting no change. They are those of ideal, clean faces, and can be many times the measured ones, above all on diamond, SiC and nitrides.", "warnings": ["Only those faces of CaTa₄O₁₁ that have small cells were tried, so it may have one of lower energy.", "Nothing tests how far the two crystals would react in time, or whether this interface could be grown. Other faces, endings or oxygen contents can give very different values."], "caution": "Some of these results are doubtful; see the notes after them.", "substrate": {"formula": "CaTa4O11", "space_group": "P6_322", "lattice_lengths_A": [6.202, 6.202, 12.276], "face": "(10-12)", "cells_in_the_ending": 1, "outer_planes_before_relaxing": "Ta₂O₂, O₆ at 0.6 Å, CaTaO at 1.0 Å, Ta₂O₃ at 1.6 Å", "on_the_relaxed_bare_face": "each element's outermost atom lies at a depth of 0.0 Å for O, 0.8 Å for Ta and 1.2 Å for Ca", "hse06_gap_eV": 4.95, "r2scan_rvv10_gap_without_spin_orbit_coupling_eV": 4.12, "spin_orbit_coupling_included": true, "bare_ionisation_energy_eV": 7.99, "bare_electron_affinity_eV": 3.03}, "film": {"formula": "VP", "space_group": "P6_3/mmc", "lattice_lengths_A": [3.137, 3.137, 6.195], "face": "(10-10)", "cells_in_the_ending": 1, "outer_planes_before_relaxing": "P, V₂ at 0.9 Å, P at 1.8 Å, P at 2.7 Å", "on_the_relaxed_bare_face": "each element's outermost atom lies at a depth of 0.0 Å for P and 1.0 Å for V", "note": "The lattice lengths are the unstrained crystal's, and the bare levels the strained film's.", "bare_work_function_eV": 4.89}, "fit": "5 cells of VP(10-10) on 1 of CaTa₄O₁₁(10-12), with [0001] along [1-210], in 101.2 Å² and 260 atoms; the film is strained by +4.0% and +0.1% in the plane and −1.0% along its normal", "values": {"electron_barrier_eV": 1.68, "hole_barrier_eV": 3.27, "work_of_separation_J_per_m2": 1.0, "shortest_distance_across_A": 1.8, "interface_dipole_eV": 0.17}, "standard_errors": {}, "definitions": {"electron_barrier_eV": "The substrate's conduction edge less the Fermi level.", "hole_barrier_eV": "The Fermi level less the substrate's valence edge.", "work_of_separation_J_per_m2": "The energy to part the interface into two relaxed slabs, with the film still strained.", "shortest_distance_across_A": "The shortest distance between an atom of the substrate and one of the film.", "interface_dipole_eV": "How far joining raises the film's levels against the substrate's, from where a common vacuum level puts them."}, "search": ["the learned potential PET-MAD, with D3's dispersion, relaxed 32 placings, and has a work of separation of 1.02 J/m² for this one", "CaTa₄O₁₁ ends, before relaxing and in one cell of its face, in Ta₂O₂, O₆ at 0.6 Å, CaTaO at 1.0 Å, Ta₂O₃ at 1.6 Å", "VP ends, before relaxing and in one cell of its face, in P, V₂ at 0.9 Å, P at 1.8 Å, P at 2.7 Å"], "other_endings": [], "bonding": "shortest distance across 1.80 Å (V–O, the film's atom first); contacts within 1.17 times their covalent radii and 0.7 Å of both atoms' shortest: V–O 3.0 per nm² at 1.80–2.02 Å, P–Ta 4.0 per nm² at 2.47–2.85 Å, V–Ta 2.0 per nm² at 2.97–3.55 Å, P–Ca 1.0 per nm² at 3.06 Å, V–Ca 1.0 per nm² at 3.61 Å", "structure": {"cell_A": [[6.202, 0.0, 0.0], [0.0, 16.313, 0.0], [0.0, 0.0, 46.08]], "symbols": "O O Ta Ta O O O O O O Ca Ta O O Ta Ta O O O O Ca Ta O O O O O O Ta Ta O O O O Ta Ta O O O O O O Ca Ta O O Ta Ta O O O O Ca Ta O O O O O O Ta Ta O O O O Ta Ta O O O O O O Ca Ta O O Ta Ta O O O O Ca Ta O O O O O O Ta Ta O O O O Ta Ta O O O O O O Ca Ta O O Ta Ta O O O O Ca Ta O O O O O O Ta Ta O O O O Ta Ta O O O O O O Ca Ta O O Ta Ta O O O O Ca Ta O O O O O O Ta Ta O O P V V P P V V P P V V P P V V P P V V P P V V P P V V P P V V P P V V P P V V P P V V P P V V P P V V P P V V P P V V P P V V P P V V P P V V P P V V P P V V P P V V P P V V P P V V P P V V P P V V P", "substrate_atoms": 160, "positions_from_the_learned_potential_A": [[3.52, 1.74, 6.5], [0.89, 11.97, 6.65], [5.05, 0.98, 7.18], [4.06, 9.02, 7.16], [1.58, 6.74, 6.93], [5.7, 9.68, 6.64], [2.38, 3.98, 6.99], [1.93, 14.85, 7.05], [2.39, 9.68, 6.65], [0.6, 1.58, 6.72], [6.18, 13.73, 7.61], [2.89, 5.69, 7.58], [4.28, 7.17, 7.32], [4.72, 15.5, 7.46], [2.03, 2.24, 7.85], [0.97, 10.57, 7.72], [5.04, 1.66, 8.82], [4.06, 9.75, 8.78], [4.72, 4.85, 8.28], [3.99, 13.25, 8.55], [0.07, 6.83, 8.77], [2.9, 14.9, 8.55], [0.77, 3.16, 9.06], [2.21, 11.35, 9.11], [2.14, 5.8, 9.28], [2.45, 0.59, 8.8], [6.0, 11.69, 9.02], [1.39, 14.0, 9.4], [4.12, 11.6, 9.64], [5.05, 3.53, 9.62], [0.52, 9.09, 9.43], [3.1, 3.09, 9.49], [0.02, 4.86, 10.5], [3.63, 15.09, 10.62], [1.98, 4.36, 10.69], [1.06, 12.55, 10.67], [4.66, 10.33, 11.05], [3.06, 12.35, 11.1], [5.6, 7.31, 11.04], [5.12, 2.34, 11.21], [5.41, 12.98, 11.06], [3.88, 4.76, 11.09], [3.16, 0.92, 11.4], [0.02, 9.19, 11.33], [1.0, 10.89, 11.63], [1.59, 2.92, 11.85], [5.33, 5.7, 12.11], [3.97, 13.86, 12.11], [1.57, 5.7, 12.11], [1.54, 13.86, 12.11], [1.59, 8.48, 12.37], [1.0, 0.51, 12.59], [3.1, 10.37, 12.79], [0.0, 2.21, 12.79], [3.87, 6.58, 13.11], [5.43, 14.73, 13.11], [5.2, 9.15, 13.15], [5.61, 4.07, 13.15], [3.1, 15.36, 13.18], [4.61, 1.19, 13.37], [1.12, 15.13, 13.57], [1.99, 6.97, 13.57], [3.69, 12.61, 13.59], [6.2, 6.56, 13.74], [3.1, 8.38, 14.52], [0.59, 2.33, 14.67], [5.09, 7.97, 14.7], [4.22, 16.12, 14.7], [1.51, 13.75, 14.9], [0.0, 15.89, 15.09], [2.51, 10.87, 15.11], [2.1, 5.79, 15.12], [2.33, 0.21, 15.15], [0.77, 8.36, 15.15], [6.2, 4.57, 15.48], [3.1, 12.73, 15.48], [4.1, 14.43, 15.67], [4.69, 6.46, 15.89], [2.23, 9.24, 16.15], [0.87, 1.08, 16.15], [4.67, 9.24, 16.15], [4.64, 1.08, 16.15], [4.69, 12.01, 16.42], [4.1, 4.05, 16.64], [0.0, 13.91, 16.83], [3.1, 5.75, 16.83], [0.77, 10.11, 17.15], [2.33, 1.96, 17.15], [2.1, 12.69, 17.19], [2.51, 7.6, 17.2], [6.2, 2.58, 17.22], [1.51, 4.73, 17.41], [4.22, 2.35, 17.61], [5.09, 10.51, 17.61], [0.59, 16.14, 17.64], [3.1, 10.1, 17.78], [0.0, 11.92, 18.57], [3.69, 5.87, 18.71], [1.99, 11.5, 18.74], [1.12, 3.35, 18.74], [4.61, 0.97, 18.94], [3.1, 3.12, 19.13], [5.61, 14.41, 19.15], [5.2, 9.32, 19.16], [5.43, 3.74, 19.2], [3.87, 11.9, 19.2], [3.1, 8.11, 19.52], [6.2, 16.26, 19.52], [1.0, 1.65, 19.71], [1.59, 10.0, 19.93], [5.33, 12.78, 20.2], [3.97, 4.62, 20.2], [1.57, 12.78, 20.2], [1.54, 4.62, 20.2], [1.59, 15.55, 20.46], [0.98, 7.58, 20.6], [3.09, 1.26, 20.87], [0.01, 9.25, 20.81], [3.86, 13.64, 21.25], [5.43, 5.53, 21.24], [5.15, 16.24, 21.25], [5.64, 11.16, 21.18], [3.1, 6.15, 21.21], [4.62, 8.28, 21.46], [1.12, 5.93, 21.65], [2.0, 14.06, 21.63], [3.64, 3.38, 21.67], [0.02, 13.69, 21.84], [3.02, 15.38, 22.73], [0.69, 9.44, 22.64], [5.08, 15.08, 22.78], [4.17, 6.86, 22.74], [1.47, 4.46, 22.89], [0.0, 6.68, 23.25], [2.44, 1.61, 23.39], [2.01, 12.9, 23.35], [2.29, 7.23, 23.17], [0.64, 15.58, 23.44], [0.04, 11.63, 23.35], [3.01, 3.56, 23.7], [4.1, 5.2, 23.75], [4.8, 13.57, 24.03], [2.22, 0.04, 24.44], [0.76, 8.34, 24.23], [4.44, 16.25, 24.27], [4.68, 8.19, 24.17], [4.88, 2.78, 24.3], [4.04, 11.19, 23.83], [0.07, 4.74, 24.69], [3.23, 12.85, 24.83], [0.68, 0.79, 25.56], [2.39, 8.98, 24.98], [2.16, 3.79, 25.29], [2.56, 14.52, 25.51], [6.13, 9.99, 25.02], [2.77, 11.34, 26.0], [4.07, 9.8, 25.08], [5.07, 1.3, 25.45], [0.64, 7.37, 25.98], [3.1, 0.98, 26.01], [1.77, 2.73, 39.58], [0.33, 1.1, 38.56], [3.21, 1.1, 38.56], [4.87, 2.73, 37.93], [1.77, 1.1, 36.79], [0.19, 2.73, 36.0], [3.34, 2.73, 36.0], [4.87, 4.36, 35.13], [1.77, 2.73, 34.2], [0.22, 1.1, 33.33], [3.32, 1.1, 33.33], [4.87, 2.73, 32.45], [1.77, 1.08, 31.52], [0.24, 2.72, 30.68], [3.3, 2.71, 30.68], [4.86, 4.36, 29.94], [1.77, 2.72, 28.8], [0.22, 1.09, 28.05], [3.35, 1.11, 27.97], [4.92, 2.84, 27.35], [1.77, 5.99, 39.58], [0.33, 4.36, 38.56], [3.21, 4.36, 38.56], [4.87, 5.99, 37.93], [1.77, 4.36, 36.79], [0.19, 5.99, 36.0], [3.34, 5.99, 36.0], [4.87, 7.62, 35.13], [1.77, 5.99, 34.2], [0.22, 4.36, 33.33], [3.32, 4.36, 33.33], [4.87, 5.99, 32.45], [1.77, 4.35, 31.54], [0.24, 5.98, 30.7], [3.29, 6.02, 30.66], [4.91, 7.61, 29.81], [1.74, 6.01, 28.82], [0.15, 4.4, 28.24], [3.34, 4.38, 28.21], [4.75, 5.82, 27.08], [1.77, 9.25, 39.58], [0.33, 7.62, 38.56], [3.21, 7.62, 38.56], [4.87, 9.25, 37.93], [1.77, 7.62, 36.79], [0.19, 9.25, 36.0], [3.34, 9.25, 36.0], [4.87, 10.89, 35.13], [1.77, 9.26, 34.2], [0.22, 7.63, 33.33], [3.32, 7.63, 33.33], [4.87, 9.26, 32.45], [1.76, 7.65, 31.51], [0.23, 9.29, 30.63], [3.3, 9.25, 30.61], [4.86, 10.91, 29.79], [1.76, 9.24, 28.68], [0.19, 7.45, 27.7], [3.42, 7.51, 28.12], [4.83, 9.23, 27.4], [1.77, 12.52, 39.58], [0.33, 10.88, 38.56], [3.21, 10.89, 38.56], [4.87, 12.52, 37.93], [1.77, 10.88, 36.79], [0.19, 12.52, 36.0], [3.34, 12.52, 36.0], [4.87, 14.15, 35.13], [1.77, 12.52, 34.2], [0.22, 10.89, 33.33], [3.32, 10.89, 33.33], [4.87, 12.52, 32.45], [1.77, 10.88, 31.51], [0.24, 12.52, 30.64], [3.3, 12.52, 30.66], [4.83, 14.14, 29.85], [1.8, 12.52, 28.8], [0.14, 10.97, 28.06], [3.36, 10.98, 27.9], [5.0, 12.65, 27.01], [1.77, 15.78, 39.58], [0.33, 14.15, 38.56], [3.21, 14.15, 38.56], [4.87, 15.78, 37.93], [1.77, 14.15, 36.79], [0.19, 15.78, 36.0], [3.34, 15.78, 36.0], [4.87, 1.1, 35.13], [1.77, 15.78, 34.2], [0.22, 14.15, 33.33], [3.32, 14.15, 33.33], [4.87, 15.78, 32.45], [1.77, 14.15, 31.52], [0.23, 15.78, 30.64], [3.31, 15.78, 30.65], [4.87, 1.1, 29.8], [1.8, 15.78, 28.77], [0.19, 14.12, 28.21], [3.38, 14.15, 28.01], [4.95, 15.7, 27.37]], "relaxed_positions_A": [[3.52, 1.74, 6.5], [0.89, 11.97, 6.65], [5.05, 0.98, 7.18], [4.06, 9.02, 7.16], [1.58, 6.74, 6.93], [5.7, 9.68, 6.64], [2.38, 3.98, 6.99], [1.93, 14.85, 7.05], [2.39, 9.68, 6.65], [0.6, 1.58, 6.72], [6.18, 13.73, 7.61], [2.89, 5.69, 7.58], [4.28, 7.17, 7.32], [4.72, 15.5, 7.46], [2.03, 2.24, 7.85], [0.97, 10.57, 7.72], [5.04, 1.66, 8.82], [4.06, 9.75, 8.78], [4.72, 4.85, 8.28], [3.99, 13.25, 8.55], [0.07, 6.83, 8.77], [2.9, 14.9, 8.55], [0.77, 3.16, 9.06], [2.21, 11.35, 9.11], [2.14, 5.8, 9.28], [2.45, 0.59, 8.8], [6.0, 11.69, 9.02], [1.39, 14.0, 9.4], [4.12, 11.6, 9.64], [5.05, 3.53, 9.62], [0.52, 9.09, 9.43], [3.1, 3.09, 9.49], [0.02, 4.86, 10.5], [3.63, 15.09, 10.62], [1.98, 4.36, 10.69], [1.06, 12.55, 10.67], [4.66, 10.33, 11.05], [3.06, 12.35, 11.1], [5.6, 7.31, 11.04], [5.12, 2.34, 11.21], [5.41, 12.98, 11.06], [3.88, 4.76, 11.09], [3.16, 0.92, 11.4], [0.02, 9.19, 11.33], [1.0, 10.89, 11.63], [1.59, 2.92, 11.85], [5.33, 5.7, 12.11], [3.97, 13.86, 12.11], [1.57, 5.7, 12.11], [1.54, 13.86, 12.11], [1.59, 8.48, 12.37], [1.0, 0.51, 12.59], [3.1, 10.37, 12.79], [0.0, 2.21, 12.79], [3.87, 6.58, 13.11], [5.43, 14.73, 13.11], [5.2, 9.15, 13.15], [5.61, 4.07, 13.15], [3.1, 15.36, 13.18], [4.61, 1.19, 13.37], [1.12, 15.13, 13.57], [1.99, 6.97, 13.57], [3.69, 12.61, 13.59], [6.2, 6.56, 13.74], [3.1, 8.38, 14.52], [0.59, 2.33, 14.67], [5.09, 7.97, 14.7], [4.22, 16.12, 14.7], [1.51, 13.75, 14.9], [0.0, 15.89, 15.09], [2.51, 10.87, 15.11], [2.1, 5.79, 15.12], [2.33, 0.21, 15.15], [0.77, 8.36, 15.15], [6.2, 4.57, 15.48], [3.1, 12.73, 15.48], [4.1, 14.43, 15.67], [4.69, 6.46, 15.89], [2.23, 9.24, 16.15], [0.87, 1.08, 16.15], [4.67, 9.24, 16.15], [4.64, 1.08, 16.15], [4.69, 12.01, 16.42], [4.1, 4.05, 16.64], [0.0, 13.91, 16.83], [3.1, 5.75, 16.83], [0.77, 10.11, 17.15], [2.33, 1.96, 17.15], [2.1, 12.69, 17.19], [2.51, 7.6, 17.2], [6.2, 2.58, 17.22], [1.51, 4.73, 17.41], [4.22, 2.35, 17.61], [5.09, 10.51, 17.61], [0.59, 16.14, 17.64], [3.1, 10.1, 17.78], [0.0, 11.92, 18.57], [3.69, 5.87, 18.71], [1.99, 11.5, 18.74], [1.12, 3.35, 18.74], [4.61, 0.97, 18.94], [3.1, 3.12, 19.13], [5.61, 14.41, 19.15], [5.2, 9.32, 19.16], [5.43, 3.74, 19.2], [3.87, 11.9, 19.2], [3.1, 8.11, 19.52], [6.2, 16.26, 19.52], [1.0, 1.65, 19.71], [1.59, 10.0, 19.93], [5.33, 12.78, 20.2], [3.97, 4.62, 20.2], [1.57, 12.78, 20.2], [1.54, 4.62, 20.2], [1.59, 15.55, 20.46], [0.98, 7.57, 20.6], [3.08, 1.24, 20.9], [0.01, 9.24, 20.84], [3.87, 13.64, 21.25], [5.42, 5.55, 21.25], [5.17, 16.24, 21.24], [5.64, 11.15, 21.18], [3.1, 6.15, 21.2], [4.62, 8.28, 21.46], [1.13, 5.93, 21.67], [1.99, 14.07, 21.65], [3.65, 3.4, 21.66], [0.02, 13.66, 21.83], [3.02, 15.4, 22.7], [0.69, 9.42, 22.66], [5.08, 15.07, 22.76], [4.19, 6.84, 22.75], [1.47, 4.43, 22.88], [0.01, 6.64, 23.27], [2.43, 1.62, 23.35], [2.03, 12.89, 23.33], [2.28, 7.21, 23.16], [0.67, 15.54, 23.38], [0.06, 11.61, 23.36], [3.0, 3.53, 23.7], [4.09, 5.19, 23.74], [4.82, 13.59, 24.05], [2.22, 0.02, 24.42], [0.77, 8.3, 24.26], [4.46, 16.29, 24.19], [4.68, 8.17, 24.17], [4.85, 2.77, 24.3], [4.04, 11.19, 23.81], [0.05, 4.69, 24.68], [3.26, 12.85, 24.82], [0.69, 0.78, 25.47], [2.39, 8.99, 24.97], [2.14, 3.77, 25.29], [2.54, 14.53, 25.42], [6.11, 9.97, 25.04], [2.83, 11.35, 26.02], [4.09, 9.79, 25.06], [5.07, 1.29, 25.45], [0.64, 7.38, 25.99], [3.11, 0.93, 25.99], [1.79, 2.71, 39.62], [0.35, 1.08, 38.6], [3.23, 1.08, 38.6], [4.89, 2.71, 37.97], [1.79, 1.08, 36.83], [0.21, 2.71, 36.04], [3.37, 2.71, 36.04], [4.89, 4.35, 35.17], [1.79, 2.72, 34.24], [0.24, 1.08, 33.37], [3.34, 1.08, 33.37], [4.89, 2.72, 32.49], [1.8, 1.07, 31.57], [0.26, 2.7, 30.72], [3.33, 2.69, 30.71], [4.88, 4.35, 29.94], [1.79, 2.67, 28.85], [0.23, 1.03, 28.08], [3.38, 1.08, 27.96], [4.96, 2.8, 27.4], [1.79, 5.98, 39.62], [0.35, 4.34, 38.6], [3.23, 4.34, 38.6], [4.89, 5.98, 37.97], [1.79, 4.34, 36.83], [0.21, 5.98, 36.04], [3.37, 5.98, 36.04], [4.89, 7.61, 35.17], [1.79, 5.98, 34.24], [0.24, 4.35, 33.37], [3.34, 4.35, 33.37], [4.89, 5.98, 32.49], [1.79, 4.35, 31.58], [0.25, 5.98, 30.71], [3.32, 6.0, 30.69], [4.89, 7.6, 29.85], [1.77, 6.0, 28.86], [0.19, 4.39, 28.27], [3.34, 4.33, 28.23], [4.79, 5.8, 27.13], [1.79, 9.24, 39.62], [0.35, 7.61, 38.6], [3.23, 7.61, 38.6], [4.89, 9.24, 37.97], [1.79, 7.61, 36.83], [0.21, 9.24, 36.04], [3.37, 9.24, 36.04], [4.89, 10.87, 35.17], [1.79, 9.24, 34.24], [0.24, 7.61, 33.37], [3.34, 7.61, 33.37], [4.89, 9.24, 32.49], [1.77, 7.63, 31.56], [0.25, 9.27, 30.66], [3.32, 9.24, 30.66], [4.88, 10.89, 29.82], [1.78, 9.24, 28.75], [0.2, 7.46, 27.74], [3.44, 7.54, 28.11], [4.84, 9.24, 27.42], [1.79, 12.5, 39.62], [0.35, 10.87, 38.6], [3.23, 10.87, 38.6], [4.89, 12.5, 37.97], [1.79, 10.87, 36.83], [0.21, 12.5, 36.04], [3.37, 12.5, 36.04], [4.89, 14.13, 35.17], [1.79, 12.5, 34.24], [0.24, 10.87, 33.37], [3.34, 10.87, 33.37], [4.89, 12.5, 32.49], [1.8, 10.86, 31.56], [0.26, 12.49, 30.67], [3.34, 12.5, 30.69], [4.89, 14.13, 29.9], [1.82, 12.51, 28.85], [0.16, 10.95, 28.1], [3.35, 10.96, 27.94], [5.01, 12.65, 27.07], [1.79, 15.76, 39.62], [0.35, 14.13, 38.6], [3.23, 14.13, 38.6], [4.89, 15.76, 37.97], [1.79, 14.13, 36.83], [0.21, 15.76, 36.04], [3.37, 15.76, 36.04], [4.89, 1.08, 35.17], [1.79, 15.77, 34.24], [0.24, 14.14, 33.37], [3.34, 14.13, 33.37], [4.89, 15.77, 32.49], [1.8, 14.13, 31.57], [0.26, 15.77, 30.69], [3.34, 15.77, 30.7], [4.9, 1.07, 29.82], [1.84, 15.78, 28.83], [0.25, 14.15, 28.25], [3.41, 14.16, 28.12], [5.0, 15.65, 27.26]], "largest_force_eV_per_A": 0.043}, "notes_on_the_results": {"warnings": ["The joined cell has rearranged, moving an atom of O in CaTa₄O₁₁ by 1.5 Å, and another search could end elsewhere.", "Alone, the slab of CaTa₄O₁₁ has rearranged, moving an atom of O by 2.0 Å. Its bare levels are that slab's, and the work is measured against it."]}, "run_times": ["structure search with the learned potential PET-MAD and D3 (260 atoms): 824 s on 16 vCPUs (AMD EPYC).", "r²SCAN+rVV10 potentials and edges of a bulk crystal in our DFT code (32 atoms): 14 s on 16 vCPUs (AMD EPYC).", "HSE06 band edges of a bulk crystal in our DFT code (32 atoms): 20 s on 60 vCPUs (AMD EPYC).", "r²SCAN+rVV10 relaxation of a slab in our DFT code, 3 runs (100 to 260 atoms): 137 to 1,476 s each on 16 vCPUs (AMD EPYC, Intel Xeon).", "r²SCAN+rVV10 single point of a slab in our DFT code (260 atoms): 350 s on 60 vCPUs (Intel Xeon).", "r²SCAN+rVV10 single point of a slab in our DFT code, 2 runs (100 to 160 atoms): 94 to 233 s each on 16 vCPUs (Intel Xeon)."]}